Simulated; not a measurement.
{"formula": "Ra2CePdO6", "space_group": "Fm-3m", "property": "Bader charges", "method": {"name": "r²SCAN, with Bader's analysis of the density", "program": "our DFT code", "known_error": "In our tests on over 100 crystals, our DFT code's and VASP's mean charges of an element differed by 0.01 e in the median, and by about 0.3 e at most, in perchlorates, where our DFT code's match a calculation with all the electrons."}, "notes": ["A Bader charge is not an oxidation state: in a salt it's usually smaller, and in an alloy it also counts how the atoms share the space.", "Our own script averages the atoms' charges, and gives any maximum of the density on a bond between two like atoms of a non-metal or metalloid to those atoms.", "The values leave out spin–orbit coupling.", "The remaining notes are on the crystal's structure and ground state.", "Nearly all the compounds of Ra from which the hull is built are copies of like elements' compounds, so a missing competing phase is likelier than usual.", "In our tests on compounds of Rh, Ir, Pd, Pt or Au with oxygen or a halogen, the gap in r²SCAN was typically 30 to 50% narrower than HSE06's, which may itself be too wide."], "structure": {"cell": {"a": 8.493}, "sites": [["Ra", "8c", 0.25, 0.25, 0.25], ["Ce", "4a", 0, 0, 0], ["Pd", "4b", 0.5, 0.5, 0.5], ["O", "24e", 0.2613, 0, 0]], "relaxed_in": "r²SCAN", "starting_structure": "a guess, made by putting other elements into another crystal's structure, with its cell estimated from like compounds, by learned potentials and a fit to DFT's volumes"}, "values": {"mean_charges_e": {"Ra": 1.62, "Ce": 2.26, "Pd": 1.48, "O": -1.16}, "mean_basin_volumes_Å3": {"Ra": 25.0, "Ce": 14.8, "Pd": 10.9, "O": 12.9}}, "ground_state": {"method": "r²SCAN", "program": "our DFT code", "energy_above_hull_meV_per_atom": 0, "magnetic_order": "none"}, "run_times": {"this_property": ["Our DFT code, r²SCAN single point with Bader charges (10 atoms, 6×6×6 k-mesh): 17 s on 4 vCPUs (Intel Xeon)."]}}